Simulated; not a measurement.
{"material": "Fm-3m K₂PtCl₆(100) on Pbca HfO₂(001)", "family": "junctions of semiconductors and insulators", "design": {"substrate": "HfO2 Pbca", "film": "K2PtCl6", "fit": 1}, "method": "One abrupt interface between two stoichiometric slabs in vacuum, at 0 K, with the film strained to the substrate. Indices are on the axes of each space group's standard setting. Each crystal was relaxed beforehand in r²SCAN+rVV10 in VASP. The learned potential PET-MAD ranked its faces and endings, and with D3 chose the arrangement, and but for magnetic metals and some other magnets set the film's thinning and inner displacements and each slab's far face, which DFT holds as they are. r²SCAN+rVV10 in our DFT code (PAW, 480 eV, dipole correction) relaxed up to 6 Å on each side of the interface, and the same atoms of each slab alone, for up to three pairs of endings. The values are those of the pair with the highest work of separation less the cost of its two cuts, which is the potential's less what the bare slabs gain in DFT. Band edges are those of the unstrained bulk crystals in HSE06, plus any spin–orbit shift from r²SCAN in VASP, lined up by the atoms' potentials in each slab's middle, and followed to the interface along any field there.", "check_against_measurements": {"summary": "The valence offsets were compared with published measurements on 103 pairs, whatever face was measured, and the conduction offsets on 40, many of them derived from measured gaps. They were 0.91 and 0.93 eV off (root mean square). Half of the valence offsets were within 0.38 eV, but 19 missed by over 1 eV, and the worst by 3.9 eV. Sorted afterwards, those with a face that is said to be made neutral by a partly filled plane, or with a warning of a field, did no better than predicting no change, and those with a gap of over 6 eV were about 1.2 eV off. The work and the dipole are unchecked. About a fifth of the library was added after this comparison: most of its magnets, ordered alloys and semimetals, every crystal of over 24 atoms, and those with Pr, Nd or a noble gas.", "properties": {"valence offset": {"bar": "missed, with a mean error in a change of 0.92 eV, against a bar of 0.35 and 1.76 for predicting no change", "least_change_taken_as_resolved": "0.95 eV"}, "conduction offset": {"bar": "missed, with a mean error in a change of 0.70 eV, against a bar of 0.35 and 1.42 for predicting no change", "least_change_taken_as_resolved": "0.95 eV"}}}, "known_limit": "Our DFT code often warns that a k-mesh, which is shifted off Γ, lacks the crystal's symmetry. For 107 bulk crystals with that warning, the HSE06 gaps were within 0.1 eV of VASP's. Its effect on the slabs is untested.", "warnings": ["Nothing tests how far the two crystals would react in time, or whether this interface could be grown. Other faces, endings or oxygen contents can give very different values."], "caution": "Some of these results are doubtful; see the notes after them.", "substrate": {"formula": "HfO2", "space_group": "Pbca", "lattice_lengths_A": [5.037, 9.968, 5.214], "face": "(001)", "cells_in_the_ending": 1, "outer_planes_before_relaxing": "O₂, O₂ at 0.6 Å, Hf₂ at 1.1 Å, Hf₂ at 1.4 Å (the cut goes through a plane of O₄, and leaves it partly filled, with O₂)", "on_the_relaxed_bare_face": "each element's outermost atom lies at a depth of 0.0 Å for O and 1.0 Å for Hf", "hse06_gap_eV": 6.01, "r2scan_rvv10_gap_without_spin_orbit_coupling_eV": 4.88, "spin_orbit_coupling_included": true, "bare_ionisation_energy_eV": 9.21, "bare_electron_affinity_eV": 3.2}, "film": {"formula": "K2PtCl6", "space_group": "Fm-3m", "lattice_lengths_A": [9.662, 9.662, 9.662], "face": "(100)", "cells_in_the_ending": 1, "outer_planes_before_relaxing": "KCl, PtCl₄ at 2.4 Å (the cut goes through a plane of K₂Cl₂, and leaves it partly filled, with KCl)", "on_the_relaxed_bare_face": "each element's outermost atom lies at a depth of 0.0 Å for Cl, 0.5 Å for K and 2.3 Å for Pt", "note": "The lattice lengths are the unstrained crystal's, and the bare levels the strained film's.", "hse06_gap_eV": 2.92, "r2scan_rvv10_gap_without_spin_orbit_coupling_eV": 1.95, "spin_orbit_coupling_included": true, "bare_ionisation_energy_eV": 6.66, "bare_electron_affinity_eV": 3.74}, "fit": "2 cells of K₂PtCl₆(100) on 2 of HfO₂(001), with [010] along [010], in 100.4 Å² and 240 atoms; the film is strained by +4.3% and +3.2% in the plane and −3.6% along its normal", "values": {"valence_offset_eV": 0.49, "conduction_offset_eV": -2.6, "work_of_separation_J_per_m2": 0.35, "shortest_distance_across_A": 2.53, "interface_dipole_eV": -2.06, "alignment": "straddling (type I), with the lower conduction edge in K₂PtCl₆ and the higher valence edge in K₂PtCl₆"}, "standard_errors": {}, "definitions": {"valence_offset_eV": "The film's valence edge less the substrate's.", "conduction_offset_eV": "The film's conduction edge less the substrate's.", "work_of_separation_J_per_m2": "The energy to part the interface into two relaxed slabs, with the film still strained.", "shortest_distance_across_A": "The shortest distance between an atom of the substrate and one of the film.", "interface_dipole_eV": "How far joining raises the film's levels against the substrate's, from where a common vacuum level puts them."}, "search": ["the learned potential PET-MAD, with D3's dispersion, relaxed 32 placings, and has a work of separation of 0.36 J/m² for this one", "HfO₂ ends, before relaxing and in one cell of its face, in O₂, O₂ at 0.6 Å, Hf₂ at 1.1 Å, Hf₂ at 1.4 Å (the cut goes through a plane of O₄, and leaves it partly filled, with O₂)", "K₂PtCl₆ ends, before relaxing and in one cell of its face, in KCl, PtCl₄ at 2.4 Å (the cut goes through a plane of K₂Cl₂, and leaves it partly filled, with KCl)"], "other_endings": [], "bonding": "shortest distance across 2.53 Å (K–O, the film's atom first); contacts within 1.17 times their covalent radii and 0.7 Å of both atoms' shortest: K–O 4.0 per nm² at 2.53–2.63 Å, Cl–Hf 3.0 per nm² at 2.95–3.21 Å", "structure": {"cell_A": [[0.0, 9.968, 0.0], [-10.074, 0.0, 0.0], [0.0, 0.0, 51.2]], "symbols": "O O O O Hf Hf Hf Hf O O O O O O O O Hf Hf Hf Hf O O O O O O O O Hf Hf Hf Hf O O O O O O O O Hf Hf Hf Hf O O O O O O O O Hf Hf Hf Hf O O O O O O O O Hf Hf Hf Hf O O O O O O O O Hf Hf Hf Hf O O O O O O O O Hf Hf Hf Hf O O O O O O O O Hf Hf Hf Hf O O O O O O O O Hf Hf Hf Hf O O O O O O O O Hf Hf Hf Hf O O O O O O O O Hf Hf Hf Hf O O O O O O O O Hf Hf Hf Hf O O O O O O O O Hf Hf Hf Hf O O O O K Cl Pt Cl Cl Cl Cl Cl K K Cl Pt Cl Cl Cl Cl Cl K K Cl Pt Cl Cl Cl Cl Cl K K Cl Pt Cl Cl Cl Cl Cl K K Cl Pt Cl Cl Cl Cl Cl K K Cl Pt Cl Cl Cl Cl Cl K K Cl Pt Cl Cl Cl Cl Cl K K Cl Pt Cl Cl Cl Cl Cl K", "substrate_atoms": 168, "positions_from_the_learned_potential_A": [[-2.42, 4.96, 6.79], [-0.1, 9.94, 6.79], [-2.82, 7.79, 7.06], [-4.73, 2.81, 7.06], [-1.25, 3.78, 7.82], [-1.27, 8.76, 7.82], [-3.48, 6.2, 7.99], [-4.07, 1.21, 7.99], [-2.14, 2.09, 8.4], [-0.37, 7.07, 8.4], [-2.44, 4.78, 9.3], [-5.11, 9.77, 9.3], [-9.98, 4.8, 9.12], [-2.61, 9.78, 9.12], [-4.61, 2.19, 9.76], [-2.94, 7.17, 9.76], [-1.17, 6.12, 10.27], [-1.35, 1.14, 10.27], [-3.74, 3.84, 10.65], [-3.81, 8.82, 10.65], [-0.59, 7.86, 11.15], [-1.93, 2.87, 11.15], [-4.99, 5.19, 11.7], [-2.56, 0.21, 11.7], [-2.47, 5.25, 11.87], [-0.05, 0.27, 11.87], [-3.18, 7.89, 12.45], [-4.37, 2.9, 12.45], [-1.23, 3.84, 12.91], [-1.29, 8.82, 12.91], [-3.81, 6.13, 13.28], [-3.75, 1.15, 13.28], [-1.86, 2.08, 13.74], [-0.66, 7.07, 13.74], [-2.53, 4.75, 14.34], [-5.02, 9.73, 14.34], [-0.01, 4.75, 14.46], [-2.51, 9.73, 14.46], [-4.37, 2.08, 15.06], [-3.18, 7.07, 15.06], [-1.29, 6.13, 15.52], [-1.23, 1.15, 15.52], [-3.75, 3.84, 15.88], [-3.81, 8.82, 15.88], [-0.66, 7.89, 16.35], [-1.86, 2.9, 16.35], [-5.02, 5.22, 16.94], [-2.53, 0.23, 16.94], [-2.51, 5.22, 17.07], [-0.01, 0.23, 17.07], [-3.18, 7.89, 17.66], [-4.37, 2.9, 17.66], [-1.23, 3.84, 18.12], [-1.29, 8.82, 18.12], [-3.81, 6.13, 18.49], [-3.75, 1.15, 18.49], [-1.86, 2.08, 18.95], [-0.66, 7.07, 18.95], [-2.57, 4.72, 19.53], [-4.99, 9.71, 19.52], [-0.05, 4.78, 19.72], [-2.47, 9.77, 19.72], [-4.44, 2.11, 20.25], [-3.1, 7.09, 20.23], [-1.29, 6.15, 20.78], [-1.23, 1.17, 20.79], [-3.83, 3.84, 21.12], [-3.66, 8.83, 21.14], [-0.46, 7.8, 21.65], [-2.07, 2.83, 21.65], [-5.1, 5.17, 22.25], [-2.46, 0.23, 22.32], [-2.58, 5.19, 22.11], [-10.02, 0.19, 22.13], [-2.86, 7.86, 22.88], [-4.65, 2.86, 22.96], [-1.56, 3.82, 23.48], [-0.97, 8.79, 23.49], [-3.81, 6.24, 23.53], [-3.86, 1.16, 23.65], [-2.31, 2.23, 24.36], [-0.24, 7.21, 24.36], [-2.74, 5.04, 24.61], [-5.32, 0.2, 24.54], [-7.45, 4.96, 6.79], [-5.14, 9.94, 6.79], [-7.86, 7.79, 7.06], [-9.77, 2.81, 7.06], [-6.29, 3.78, 7.82], [-6.31, 8.76, 7.82], [-8.52, 6.2, 7.99], [-9.11, 1.21, 7.99], [-7.18, 2.09, 8.4], [-5.41, 7.07, 8.4], [-7.48, 4.78, 9.3], [-0.08, 9.77, 9.3], [-4.94, 4.8, 9.12], [-7.64, 9.78, 9.12], [-9.65, 2.19, 9.76], [-7.98, 7.17, 9.76], [-6.2, 6.12, 10.27], [-6.39, 1.14, 10.27], [-8.78, 3.84, 10.65], [-8.85, 8.82, 10.65], [-5.63, 7.86, 11.15], [-6.97, 2.87, 11.15], [-10.03, 5.19, 11.7], [-7.6, 0.21, 11.7], [-7.5, 5.25, 11.87], [-5.09, 0.27, 11.87], [-8.22, 7.89, 12.45], [-9.41, 2.9, 12.45], [-6.27, 3.84, 12.91], [-6.33, 8.82, 12.91], [-8.84, 6.13, 13.28], [-8.79, 1.15, 13.28], [-6.89, 2.08, 13.74], [-5.7, 7.07, 13.74], [-7.57, 4.75, 14.34], [-10.06, 9.73, 14.34], [-5.05, 4.75, 14.46], [-7.54, 9.73, 14.46], [-9.41, 2.08, 15.06], [-8.22, 7.07, 15.06], [-6.33, 6.13, 15.52], [-6.27, 1.15, 15.52], [-8.79, 3.84, 15.88], [-8.84, 8.82, 15.88], [-5.7, 7.89, 16.35], [-6.89, 2.9, 16.35], [-10.06, 5.22, 16.94], [-7.57, 0.23, 16.94], [-7.54, 5.22, 17.07], [-5.05, 0.23, 17.07], [-8.22, 7.89, 17.66], [-9.41, 2.9, 17.66], [-6.27, 3.84, 18.12], [-6.33, 8.82, 18.12], [-8.84, 6.13, 18.49], [-8.79, 1.15, 18.49], [-6.89, 2.08, 18.95], [-5.7, 7.07, 18.95], [-7.6, 4.72, 19.52], [-10.02, 9.7, 19.53], [-5.08, 4.77, 19.69], [-7.52, 9.75, 19.69], [-9.48, 2.1, 20.23], [-8.16, 7.09, 20.25], [-6.34, 6.12, 20.74], [-6.26, 1.14, 20.73], [-8.93, 3.84, 21.15], [-8.77, 8.82, 21.12], [-5.46, 7.76, 21.62], [-7.13, 2.78, 21.63], [-0.07, 5.19, 22.33], [-7.49, 0.19, 22.25], [-7.64, 5.17, 22.11], [-4.96, 0.19, 22.09], [-7.97, 7.85, 22.97], [-9.74, 2.84, 22.86], [-6.51, 3.8, 23.37], [-6.09, 8.79, 23.34], [-8.79, 6.15, 23.66], [-8.77, 1.26, 23.55], [-7.3, 2.3, 24.35], [-5.3, 7.28, 24.34], [-7.29, 5.22, 24.57], [-9.92, 0.12, 24.64], [-1.21, 6.66, 43.88], [-8.78, 9.14, 44.41], [-8.77, 9.15, 42.06], [-8.74, 1.52, 42.03], [-8.79, 6.81, 42.01], [-1.03, 9.17, 42.01], [-6.43, 9.12, 42.03], [-8.75, 9.15, 39.73], [-1.22, 1.67, 39.75], [-1.22, 6.65, 39.64], [-8.78, 4.16, 39.7], [-3.73, 9.15, 37.37], [-8.72, 6.5, 37.37], [-8.81, 1.83, 37.36], [-6.07, 9.19, 37.37], [-1.39, 9.1, 37.37], [-3.73, 9.15, 35.04], [-1.22, 6.66, 35.04], [-1.22, 1.67, 35.04], [-8.77, 9.15, 35.03], [-8.77, 9.15, 32.71], [-8.72, 1.51, 32.71], [-8.81, 6.81, 32.71], [-1.03, 9.19, 32.71], [-6.43, 9.1, 32.71], [-8.66, 9.09, 30.37], [-1.28, 1.69, 30.57], [-6.27, 1.73, 30.13], [-4.03, 9.25, 30.26], [-3.58, 9.19, 28.01], [-8.95, 6.43, 27.68], [-8.92, 1.78, 28.28], [-5.91, 9.21, 27.68], [-1.31, 9.18, 28.54], [-9.74, 3.97, 25.58], [-1.13, 1.47, 26.52], [-6.25, 1.68, 43.88], [-3.74, 4.16, 44.41], [-3.73, 4.16, 42.06], [-3.7, 6.5, 42.03], [-3.76, 1.83, 42.01], [-6.07, 4.18, 42.01], [-1.39, 4.14, 42.03], [-3.72, 4.17, 39.73], [-6.25, 6.66, 39.75], [-6.26, 1.67, 39.64], [-3.74, 9.15, 39.7], [-8.77, 4.16, 37.37], [-3.68, 1.51, 37.37], [-3.77, 6.81, 37.36], [-1.03, 4.21, 37.37], [-6.43, 4.11, 37.37], [-8.77, 4.16, 35.04], [-6.25, 1.67, 35.04], [-6.25, 6.65, 35.04], [-3.73, 4.16, 35.03], [-3.73, 4.16, 32.71], [-3.68, 6.5, 32.71], [-3.77, 1.83, 32.71], [-6.07, 4.21, 32.71], [-1.39, 4.11, 32.71], [-3.83, 4.16, 30.37], [-6.17, 6.74, 30.49], [-1.12, 6.64, 30.41], [-8.45, 4.35, 30.14], [-8.97, 4.1, 27.91], [-3.7, 1.55, 27.98], [-3.53, 6.85, 28.13], [-1.16, 4.15, 28.46], [-6.66, 3.79, 27.52], [-2.86, 9.06, 25.65], [-6.12, 6.47, 26.59]], "relaxed_positions_A": [[-2.42, 4.96, 6.79], [-0.1, 9.94, 6.79], [-2.82, 7.79, 7.06], [-4.73, 2.81, 7.06], [-1.25, 3.78, 7.82], [-1.27, 8.76, 7.82], [-3.48, 6.2, 7.99], [-4.07, 1.21, 7.99], [-2.14, 2.09, 8.4], [-0.37, 7.07, 8.4], [-2.44, 4.78, 9.3], [-5.11, 9.77, 9.3], [-9.98, 4.8, 9.12], [-2.61, 9.78, 9.12], [-4.61, 2.19, 9.76], [-2.94, 7.17, 9.76], [-1.17, 6.12, 10.27], [-1.35, 1.14, 10.27], [-3.74, 3.84, 10.65], [-3.81, 8.82, 10.65], [-0.59, 7.86, 11.15], [-1.93, 2.87, 11.15], [-4.99, 5.19, 11.7], [-2.56, 0.21, 11.7], [-2.47, 5.25, 11.87], [-0.05, 0.27, 11.87], [-3.18, 7.89, 12.45], [-4.37, 2.9, 12.45], [-1.23, 3.84, 12.91], [-1.29, 8.82, 12.91], [-3.81, 6.13, 13.28], [-3.75, 1.15, 13.28], [-1.86, 2.08, 13.74], [-0.66, 7.07, 13.74], [-2.53, 4.75, 14.34], [-5.02, 9.73, 14.34], [-0.01, 4.75, 14.46], [-2.51, 9.73, 14.46], [-4.37, 2.08, 15.06], [-3.18, 7.07, 15.06], [-1.29, 6.13, 15.52], [-1.23, 1.15, 15.52], [-3.75, 3.84, 15.88], [-3.81, 8.82, 15.88], [-0.66, 7.89, 16.35], [-1.86, 2.9, 16.35], [-5.02, 5.22, 16.94], [-2.53, 0.23, 16.94], [-2.51, 5.22, 17.07], [-0.01, 0.23, 17.07], [-3.18, 7.89, 17.66], [-4.37, 2.9, 17.66], [-1.23, 3.84, 18.12], [-1.29, 8.82, 18.12], [-3.81, 6.13, 18.49], [-3.75, 1.15, 18.49], [-1.86, 2.08, 18.95], [-0.66, 7.07, 18.95], [-2.57, 4.71, 19.53], [-4.98, 9.7, 19.52], [-0.05, 4.78, 19.72], [-2.46, 9.76, 19.72], [-4.43, 2.11, 20.25], [-3.11, 7.08, 20.25], [-1.29, 6.15, 20.77], [-1.23, 1.17, 20.78], [-3.83, 3.85, 21.11], [-3.67, 8.83, 21.13], [-0.46, 7.8, 21.65], [-2.06, 2.83, 21.66], [-5.11, 5.18, 22.24], [-2.45, 0.22, 22.31], [-2.58, 5.19, 22.12], [-10.01, 0.2, 22.13], [-2.86, 7.88, 22.91], [-4.63, 2.88, 22.97], [-1.56, 3.82, 23.47], [-0.97, 8.78, 23.47], [-3.8, 6.24, 23.53], [-3.84, 1.18, 23.62], [-2.27, 2.2, 24.35], [-0.26, 7.19, 24.34], [-2.76, 5.02, 24.61], [-5.25, 0.18, 24.55], [-7.45, 4.96, 6.79], [-5.14, 9.94, 6.79], [-7.86, 7.79, 7.06], [-9.77, 2.81, 7.06], [-6.29, 3.78, 7.82], [-6.31, 8.76, 7.82], [-8.52, 6.2, 7.99], [-9.11, 1.21, 7.99], [-7.18, 2.09, 8.4], [-5.41, 7.07, 8.4], [-7.48, 4.78, 9.3], [-0.08, 9.77, 9.3], [-4.94, 4.8, 9.12], [-7.64, 9.78, 9.12], [-9.65, 2.19, 9.76], [-7.98, 7.17, 9.76], [-6.2, 6.12, 10.27], [-6.39, 1.14, 10.27], [-8.78, 3.84, 10.65], [-8.85, 8.82, 10.65], [-5.63, 7.86, 11.15], [-6.97, 2.87, 11.15], [-10.03, 5.19, 11.7], [-7.6, 0.21, 11.7], [-7.5, 5.25, 11.87], [-5.09, 0.27, 11.87], [-8.22, 7.89, 12.45], [-9.41, 2.9, 12.45], [-6.27, 3.84, 12.91], [-6.33, 8.82, 12.91], [-8.84, 6.13, 13.28], [-8.79, 1.15, 13.28], [-6.89, 2.08, 13.74], [-5.7, 7.07, 13.74], [-7.57, 4.75, 14.34], [-10.06, 9.73, 14.34], [-5.05, 4.75, 14.46], [-7.54, 9.73, 14.46], [-9.41, 2.08, 15.06], [-8.22, 7.07, 15.06], [-6.33, 6.13, 15.52], [-6.27, 1.15, 15.52], [-8.79, 3.84, 15.88], [-8.84, 8.82, 15.88], [-5.7, 7.89, 16.35], [-6.89, 2.9, 16.35], [-10.06, 5.22, 16.94], [-7.57, 0.23, 16.94], [-7.54, 5.22, 17.07], [-5.05, 0.23, 17.07], [-8.22, 7.89, 17.66], [-9.41, 2.9, 17.66], [-6.27, 3.84, 18.12], [-6.33, 8.82, 18.12], [-8.84, 6.13, 18.49], [-8.79, 1.15, 18.49], [-6.89, 2.08, 18.95], [-5.7, 7.07, 18.95], [-7.61, 4.72, 19.52], [-10.02, 9.7, 19.54], [-5.08, 4.77, 19.69], [-7.51, 9.75, 19.69], [-9.47, 2.09, 20.25], [-8.16, 7.09, 20.26], [-6.34, 6.13, 20.74], [-6.26, 1.15, 20.73], [-8.92, 3.84, 21.13], [-8.77, 8.83, 21.11], [-5.46, 7.77, 21.62], [-7.12, 2.8, 21.62], [-0.08, 5.19, 22.31], [-7.48, 0.2, 22.24], [-7.65, 5.18, 22.11], [-4.95, 0.2, 22.09], [-7.97, 7.87, 22.98], [-9.72, 2.87, 22.89], [-6.52, 3.8, 23.36], [-6.08, 8.8, 23.34], [-8.79, 6.17, 23.62], [-8.77, 1.26, 23.55], [-7.26, 2.27, 24.31], [-5.32, 7.25, 24.32], [-7.35, 5.2, 24.57], [-9.9, 0.1, 24.64], [-1.25, 6.62, 43.91], [-8.82, 9.1, 44.44], [-8.81, 9.11, 42.09], [-8.78, 1.48, 42.06], [-8.84, 6.77, 42.05], [-1.07, 9.13, 42.05], [-6.47, 9.08, 42.07], [-8.8, 9.11, 39.77], [-1.26, 1.63, 39.78], [-1.26, 6.61, 39.67], [-8.82, 4.12, 39.73], [-3.77, 9.11, 37.4], [-8.76, 6.46, 37.4], [-8.85, 1.79, 37.4], [-6.11, 9.15, 37.4], [-1.44, 9.06, 37.41], [-3.77, 9.11, 35.08], [-1.26, 6.61, 35.07], [-1.26, 1.63, 35.07], [-8.81, 9.11, 35.07], [-8.81, 9.11, 32.74], [-8.76, 1.47, 32.74], [-8.85, 6.77, 32.74], [-1.07, 9.15, 32.74], [-6.47, 9.06, 32.75], [-8.7, 9.04, 30.42], [-1.36, 1.67, 30.58], [-6.29, 1.69, 30.15], [-4.1, 9.22, 30.32], [-3.6, 9.13, 28.08], [-9.0, 6.37, 27.73], [-8.99, 1.76, 28.41], [-5.91, 9.19, 27.69], [-1.35, 9.13, 28.65], [-9.69, 3.82, 25.69], [-1.13, 1.36, 26.53], [-6.29, 1.64, 43.91], [-3.78, 4.12, 44.44], [-3.77, 4.12, 42.09], [-3.75, 6.46, 42.06], [-3.8, 1.79, 42.05], [-6.11, 4.14, 42.05], [-1.43, 4.1, 42.07], [-3.76, 4.13, 39.77], [-6.3, 6.61, 39.78], [-6.3, 1.62, 39.67], [-3.78, 9.1, 39.73], [-8.81, 4.12, 37.4], [-3.72, 1.47, 37.4], [-3.82, 6.77, 37.4], [-1.07, 4.16, 37.4], [-6.47, 4.07, 37.41], [-8.81, 4.12, 35.08], [-6.3, 1.63, 35.07], [-6.3, 6.61, 35.07], [-3.78, 4.12, 35.07], [-3.77, 4.12, 32.74], [-3.72, 6.46, 32.74], [-3.82, 1.79, 32.74], [-6.11, 4.16, 32.74], [-1.44, 4.07, 32.75], [-3.86, 4.12, 30.42], [-6.22, 6.7, 30.47], [-1.13, 6.57, 30.45], [-8.53, 4.35, 30.24], [-9.02, 4.05, 28.01], [-3.68, 1.5, 28.04], [-3.6, 6.8, 28.22], [-1.22, 4.12, 28.5], [-6.72, 3.78, 27.63], [-2.88, 8.95, 25.76], [-6.15, 6.44, 26.57]], "largest_force_eV_per_A": 0.072}, "notes_on_the_results": {"warnings": ["HfO₂'s bare levels, and so the dipole, are those of its partly filled plane, and may be far from a real surface's. So may the line-up, where the crystals hardly bond.", "K₂PtCl₆'s bare levels, and so the dipole, are those of its partly filled plane, and may be far from a real surface's. So may the line-up, where the crystals hardly bond."]}, "run_times": ["structure search with the learned potential PET-MAD and D3 (240 atoms): 997 s on 16 vCPUs (AMD EPYC).", "r²SCAN+rVV10 potentials and edges of a bulk crystal in our DFT code, 2 runs (9 to 24 atoms): 11 to 12 s each on 16 vCPUs (AMD EPYC, Intel Xeon).", "HSE06 band edges of a bulk crystal in our DFT code (24 atoms): 25 s on 60 vCPUs (AMD EPYC).", "HSE06 band edges of a bulk crystal in our DFT code (9 atoms): 14 s on 16 vCPUs (AMD EPYC).", "r²SCAN+rVV10 relaxation of a slab in our DFT code, 3 runs (72 to 240 atoms): 73 to 1,592 s each on 16 vCPUs (AMD EPYC).", "r²SCAN+rVV10 single point of a slab in our DFT code, 3 runs (72 to 240 atoms): 51 to 349 s each on 16 vCPUs (AMD EPYC, Intel Xeon)."]}